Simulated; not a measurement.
{"formula": "Cs4Nb3Si4O17", "space_group": "C2/m", "property": "a calculation that gave no result", "of": {"calculation": "a fit to the energies of spin orders", "settings": {"transition": "Curie"}}, "method": {"name": "a fit to the energies of spin orders, for the crystal as relaxed in r²SCAN", "program": "The DFT code for the ground state"}, "notes": ["The remaining notes are on the crystal's structure and ground state.", "r²SCAN can choose the wrong magnetic order, or give one to a crystal that really has none."], "caution": "The crystal's structure or ground state is in some doubt; see the notes after the results.", "structure": {"cell": {"a": 11.019, "b": 7.364, "c": 11.226, "beta": 106.72}, "sites": [["Cs", "4i", 0.3242, 0, 0.482], ["Cs", "4i", 0.3465, 0, 0.0715], ["Nb", "2a", 0, 0, 0], ["Nb", "4i", 0.0503, 0, 0.6831], ["Si", "8j", 0.1568, 0.2906, 0.2319], ["O", "2c", 0, 0, 0.5], ["O", "4i", 0.0822, 0, 0.8696], ["O", "4i", 0.3958, 0, 0.7885], ["O", "8j", 0.0854, 0.1916, 0.3221], ["O", "8j", 0.1204, 0.1926, 0.0971], ["O", "8j", 0.1914, 0.1916, 0.7023]], "relaxed_in": "r²SCAN", "starting_structure": "a guess, made by putting other elements into another crystal's structure, and relaxing or resizing it with learned potentials"}, "ground_state": {"method": "r²SCAN", "program": "dft", "energy_above_hull_meV_per_atom": 7, "magnetic_order": "ferromagnetic", "kind_of_order_is_decided_in_this_method": false}, "notes_on_the_results": {"notes": ["The calculation in r²SCAN gave no ordering temperature. The couplings were to be fitted to the energies of collinear orders. 13 runs were made, in cells of up to 56 atoms, of which 5 are left out, for moments that changed their sizes or directions. The k-meshes have 48 to 96 points. That leaves too few to fix the couplings, so there are no values. Spins that turn over or change size with their order don't follow a Heisenberg model.", "The remaining notes are on the crystal's structure and ground state.", "The crystal's relaxation began in space group Cm with 28 atoms in the primitive cell, and ended within 0.03 Å of the higher symmetry of space group C2/m.", "The magnetic order is undecided, since the lowest states are too close to rank with confidence.", "In r²SCAN, a gap as narrow as this crystal's is often half the real one, or less."]}, "run_times": {"this_calculation": ["r²SCAN single point, 13 runs (spin-polarised): from 39 s (28 atoms, 96 k-points) to 3.0 min (56 atoms, 54 k-points) on 16 vCPUs, summing to 27 min."]}}